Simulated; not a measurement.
{"formula": "Ba3Bi2O6", "space_group": "P-1", "property": "effective masses", "method": {"name": "r²SCAN without spin–orbit coupling or phonons, as the bare bands' conductivity masses, averaged over each edge's carriers at 300 K", "program": "Our DFT code and BoltzTraP2 26.3.1"}, "notes": ["A carrier's mass is the harmonic mean over directions.", "The distance to the next band is the least at one k-point, among the states within 0.1 eV of the edge.", "Spin–orbit coupling on its heavy atoms can change the masses markedly.", "Coordinates of k are in the reciprocal axes of the conventional cell."], "caution": "Some of these results are doubtful; see the notes after them.", "values": {"electron_mass_mₑ": 3.2, "electron_masses_by_direction_mₑ": {"at 11° from the normal to the bc plane": 1.6, "at 14° from b": 4.7, "at 7° from c": 9.2}, "electron_density_of_states_mass_mₑ": 5.1, "effective_density_of_conduction_states_at_300_K_per_cm3": 2.9e+20, "conduction_bottom_at": "near k = (0.31, 0.6, −0.03)", "distance_to_the_next_conduction_band_eV": 0.04, "hole_mass_mₑ": 5.5, "hole_masses_by_direction_mₑ": {"at 9° from [01−1]": 3.0, "at 2° from [111]": 6.3, "at 18° from the normal to the bc plane": 19}, "hole_density_of_states_mass_mₑ": 5.5, "effective_density_of_valence_states_at_300_K_per_cm3": 3.3e+20, "valence_top_at": "zone-boundary point k = (0.5, 0, −0.5)", "distance_to_the_next_valence_band_eV": 0.03}, "structure": {"cell": {"a": 6.344, "b": 9.93, "c": 12.091, "alpha": 74.26, "beta": 89.59, "gamma": 71.58}, "sites": [["Ba", "1a", 0, 0, 0], ["Ba", "2i", 0.1159, 0.7279, 0.7838], ["Ba", "2i", 0.1799, 0.6026, 0.1997], ["Ba", "2i", 0.4065, 0.2095, 0.4254], ["Ba", "2i", 0.4925, 0.0343, 0.799], ["Bi", "2i", 0.0475, 0.8916, 0.3836], ["Bi", "2i", 0.2535, 0.5029, 0.5742], ["Bi", "2i", 0.3497, 0.3398, 0.989], ["O", "2i", 0.0278, 0.4212, 0.3456], ["O", "2i", 0.1181, 0.8757, 0.2193], ["O", "2i", 0.2229, 0.0391, 0.3699], ["O", "2i", 0.2579, 0.9453, 0.6676], ["O", "2i", 0.2758, 0.32, 0.1562], ["O", "2i", 0.2798, 0.1553, 0.9752], ["O", "2i", 0.3049, 0.7449, 0.9835], ["O", "2i", 0.3115, 0.279, 0.6396], ["O", "2i", 0.4449, 0.5557, 0.6853]], "relaxed_in": "r²SCAN", "starting_structure": "a guess, made by putting other elements into another crystal's structure, and relaxing or resizing it with learned potentials"}, "ground_state": {"method": "r²SCAN", "program": "our DFT code", "energy_above_hull_meV_per_atom": 0, "magnetic_order": "none"}, "notes_on_the_results": {"notes": ["The conduction band comes within 0.02 eV of its bottom at the zone-boundary point k = (0.5, 0, 0) too.", "HSE06 puts the conduction bottom at Γ, so the electrons' masses may differ from these.", "The remaining notes are on the crystal's structure and ground state.", "An estimate puts this formula's other structure higher. It rests on a stored DFT result in VASP's r²SCAN, shifted by a fit to the scale of our DFT code's r²SCAN. Only the shift depends on a structure that a learned potential relaxed.", "Without spin–orbit coupling, a wide gap in r²SCAN of an oxide of Bi is typically within about 10% of the measured edge of absorption."], "on_the_method": {"known_error": "We have no test on bands as narrow as its electrons' and holes', whose masses depend strongly on the functional, and whose real carriers often hop as small polarons."}}, "run_times": {"this_property": ["Our DFT code, r²SCAN single point with band energies, 6 runs (33 atoms, 18 k-points): from 8 s (bands at 1 k-point) to 91 s (bands at 320 k-points) on 16 vCPUs (AMD EPYC), summing to 6.0 min.", "BoltzTraP2, band interpolation and Boltzmann transport (33 atoms, 9 bands, 581 irreducible k-points): 5 s on 4 vCPUs (AMD EPYC).", "Together these used 96 vCPU-minutes."]}}